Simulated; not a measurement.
{"series": "The wires of Ru (hcp) along [0001]", "what_changes": "the diameter, and with it the cross-section's shape and any surplus element", "about": "These values are gathered from the members' own records, and the series may have further members that aren't given here. A pair of members is compared in the methods that have both. The methods disagree on it if two put it in opposite orders, each by more than any stated margin, and it's otherwise too close to tell if one is within that margin. Signs are counted likewise. A percentage is null where the mean size is within the margin. Agreement between methods doesn't show that they're right.", "quantities": [{"quantity": "the ballistic conductance per area along [0001], in 1/(fΩ m²)", "methods_and_checks": ["Plane-wave DFT in VASP, for perfect, free-standing cuts through the crystal, relaxed in r²SCAN in their shortest repeat, and scaled to each other method's lattice. Sizes are nominal. The ballistic conductance counts the open channels at 300 K, and isn't a resistivity. It hasn't been checked against measurements."], "members": [{"member": "0.49 nm, of Ru6", "note": "It has moments in r²SCAN, unlike the bulk in these runs. r²SCAN tends to overestimate a metal's moments, so they may be too large or spurious.", "r²SCAN": 1.58, "PBEsol": 1.61, "RPBE": 1.53}, {"member": "0.64 nm, of Ru10", "note": "It has moments in r²SCAN, unlike the bulk in these runs. r²SCAN tends to overestimate a metal's moments, so they may be too large or spurious.", "r²SCAN": 0.58, "PBEsol": 1.14, "RPBE": 0.776}, {"member": "0.80 nm, of Ru16", "note": "It has moments in r²SCAN, unlike the bulk in these runs. r²SCAN tends to overestimate a metal's moments, so they may be too large or spurious.", "r²SCAN": 0.514, "PBEsol": 0.901, "RPBE": 0.699}, {"member": "0.99 nm, of Ru24", "note": "It has moments in r²SCAN, unlike the bulk in these runs. r²SCAN tends to overestimate a metal's moments, so they may be too large or spurious. The methods differ by over half on the largest moment, which is part of their spread.", "r²SCAN": 0.641, "PBEsol": 1.01, "RPBE": 0.741}, {"member": "1.22 nm, of Ru37", "note": "It has moments in r²SCAN, unlike the bulk in these runs. r²SCAN tends to overestimate a metal's moments, so they may be too large or spurious. The methods differ by over half on the largest moment, which is part of their spread. In PBEsol two starts ended in different states of the spins. ", "r²SCAN": 0.619, "PBEsol": 0.731, "RPBE": 0.648}, {"member": "1.48 nm, of Ru54", "note": "It has moments in r²SCAN, unlike the bulk in these runs. r²SCAN tends to overestimate a metal's moments, so they may be too large or spurious. The methods differ by over half on the largest moment, which is part of their spread. In RPBE two starts ended in different states of the spins. ", "r²SCAN": 0.705, "PBEsol": 1.06, "RPBE": 0.84}], "agreement": {"margin": 0.05, "all methods": {"on_each_member's_sign": {"agree": 6, "disagree": 0}, "on_each_pair's_order": {"agree": 8, "disagree": 3, "too_close_to_tell": 4}}, "PBEsol against r²SCAN": {"on_each_member's_sign": {"agree": 6, "disagree": 0}, "on_each_pair's_order": {"agree": 9, "disagree": 3, "too_close_to_tell": 3}, "mean_difference": 0.302, "mean_absolute_difference_as_percent_of_the_mean_size": 39.1, "mean_absolute_difference_in_changes_between_members_as_percent_of_their_mean_size": 60.9}, "RPBE against r²SCAN": {"on_each_member's_sign": {"agree": 6, "disagree": 0}, "on_each_pair's_order": {"agree": 10, "disagree": 1, "too_close_to_tell": 4}, "mean_difference": 0.0992, "mean_absolute_difference_as_percent_of_the_mean_size": 15.0, "mean_absolute_difference_in_changes_between_members_as_percent_of_their_mean_size": 30.3}}}, {"quantity": "the excess energy over the bulk and any surplus element, for the nominal surface, in J/m²", "methods_and_checks": ["Plane-wave DFT in VASP, for perfect, free-standing cuts through the crystal, relaxed in r²SCAN in their shortest repeat, and scaled to each other method's lattice. Sizes are nominal. The ballistic conductance counts the open channels at 300 K, and isn't a resistivity. It hasn't been checked against measurements."], "members": [{"member": "0.49 nm, of Ru6", "note": "It has moments in r²SCAN, unlike the bulk in these runs. r²SCAN tends to overestimate a metal's moments, so they may be too large or spurious.", "r²SCAN": 3.26, "PBEsol": 3.57, "RPBE": 2.78}, {"member": "0.64 nm, of Ru10", "note": "It has moments in r²SCAN, unlike the bulk in these runs. r²SCAN tends to overestimate a metal's moments, so they may be too large or spurious.", "r²SCAN": 3.47, "PBEsol": 3.88, "RPBE": 3.06}, {"member": "0.80 nm, of Ru16", "note": "It has moments in r²SCAN, unlike the bulk in these runs. r²SCAN tends to overestimate a metal's moments, so they may be too large or spurious.", "r²SCAN": 3.47, "PBEsol": 3.85, "RPBE": 3.05}, {"member": "0.99 nm, of Ru24", "note": "It has moments in r²SCAN, unlike the bulk in these runs. r²SCAN tends to overestimate a metal's moments, so they may be too large or spurious. The methods differ by over half on the largest moment, which is part of their spread.", "r²SCAN": 3.48, "PBEsol": 3.84, "RPBE": 3.06}, {"member": "1.22 nm, of Ru37", "note": "It has moments in r²SCAN, unlike the bulk in these runs. r²SCAN tends to overestimate a metal's moments, so they may be too large or spurious. The methods differ by over half on the largest moment, which is part of their spread. In PBEsol two starts ended in different states of the spins. ", "r²SCAN": 3.46, "PBEsol": 3.79, "RPBE": 3.02}, {"member": "1.48 nm, of Ru54", "note": "It has moments in r²SCAN, unlike the bulk in these runs. r²SCAN tends to overestimate a metal's moments, so they may be too large or spurious. The methods differ by over half on the largest moment, which is part of their spread. In RPBE two starts ended in different states of the spins. ", "r²SCAN": 3.42, "PBEsol": 3.76, "RPBE": 2.99}], "agreement": {"margin": 0.03, "all methods": {"on_each_member's_sign": {"agree": 6, "disagree": 0}, "on_each_pair's_order": {"agree": 8, "disagree": 0, "too_close_to_tell": 7}}, "PBEsol against r²SCAN": {"on_each_member's_sign": {"agree": 6, "disagree": 0}, "on_each_pair's_order": {"agree": 8, "disagree": 0, "too_close_to_tell": 7}, "mean_difference": 0.355, "mean_absolute_difference_as_percent_of_the_mean_size": 10.4, "mean_absolute_difference_in_changes_between_members_as_percent_of_their_mean_size": 53.2}, "RPBE against r²SCAN": {"on_each_member's_sign": {"agree": 6, "disagree": 0}, "on_each_pair's_order": {"agree": 8, "disagree": 0, "too_close_to_tell": 7}, "mean_difference": -0.433, "mean_absolute_difference_as_percent_of_the_mean_size": 12.6, "mean_absolute_difference_in_changes_between_members_as_percent_of_their_mean_size": 33.3}}}]}